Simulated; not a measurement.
{"property": "ideal tensile strength", "host": "CoAl", "host_structure": "B2", "load": "tension along [1 0 0]", "hydrostatic_pressure_GPa": 4, "series": ["The ideal strength of B2 CoAl in tension along [1 0 0], by pressure"], "definition": "The crystal is stretched along [1 0 0], which is z, with its atoms and the other five stresses relaxed. The x axis is along [0 1 0]. The pressure, which is negative in tension, is applied first and kept. Strains are from that state, and stresses are beyond it. The ideal strength is the first peak of the true stress against the engineering strain, along a path that keeps the cell's periodicity and the symmetry that the load leaves. It is an upper bound for a crystal with no defects, and real ones usually fail far below it.", "method": "r²SCAN, PBEsol and RPBE each relaxed the crystal and followed its own path, in VASP 6.6.1 (a patched build), in a cell of 2 atoms with 6,750 k-points and Methfessel–Paxton smearing of 0.2 eV. All values are from plane waves to 600 eV and the PAW datasets Co_sv_GW and Al. Stresses were corrected for the basis's Pulay stress. An optimiser of ours relaxed whatever the load's symmetry leaves free, until what was left should change the stress by about 1% or 0.02 GPa, though a point, even the peak, can be some 6% high where the crystal is about to give way. A fall of under 2% or 0.12 GPa isn't counted as a peak. The peak is the highest calculated point, so its strain can be off by half a step, and its stress can be about 2% low. The runs had no spin. r²SCAN's path was tested near its highest stress, and further back if it was unstable there. The test took the phonons by finite displacements (Phonopy), at the 16 wavevectors of a supercell of 32 atoms with 216 k-points, and long waves in every direction from the elastic constants under that stress. It misses instabilities at other wavevectors, and any that has healed by that strain. Wavevectors are in the conventional cell's reciprocal vectors. There is no spin–orbit coupling, zero-point motion or temperature.", "known_errors": "Values of this sort haven't been checked against measurements. In a sample of cases, a finer k-mesh with less smearing moved most peaks by under 1%, but several metals' by up to 7%. Where a curve pauses, the mesh can also decide whether that pause counts as the first peak, and so change the value severalfold. Single points in a second code, our DFT code, on the same structures gave most peak stresses within 2%, and all over 1 GPa within 6%. A metal's first slope is less certain than its peak. ", "doubts": ["Some of these results are doubtful; see the notes after them."], "peak_stress_GPa": {"r2SCAN": null, "PBEsol": 50.3, "RPBE": 44.0}, "agreement": "The methods span 6.3 GPa, or 13% of their mean size.", "strain_at_the_peak_percent": {"r2SCAN": null, "PBEsol": 62.5, "RPBE": 62.5}, "how_the_path_ends": {"r2SCAN": "The stress hadn't clearly fallen at a strain of 70.0%, where the path was ended. Its highest was 52.7 GPa.", "PBEsol and RPBE": "The stress passes through a smooth peak."}, "earlier_instability": "In r²SCAN the path becomes unstable at about 27.1% strain and 26.2 GPa, which is 50% of its highest stress, by a soft phonon at q = (0.5, 0, 0.5). Beyond that the crystal would leave this path. It may fail there, or turn into a less symmetric form that carries more, which wasn't followed.", "unstrained_crystal": {"space_group": "Pm-3m (221)", "conventional_cell_to_which_the_indices_refer": {"r2SCAN": {"a_ang": 2.802}, "PBEsol": {"a_ang": 2.805}, "RPBE": {"a_ang": 2.852}}, "structure_r2SCAN": {"cell_ang": [[0.0, 0.0, 2.802], [2.802, 0.0, 0.0], [0.0, 2.802, 0.0]], "atoms_ang": ["Co 0.000 0.000 0.000", "Al 1.401 1.401 1.401"]}}, "path_r2SCAN": {"columns": ["strain_percent", "stress_GPa", "enthalpy_meV_per_atom", "volume_change_percent", "strain_along_x_percent", "strain_along_y_percent", "the_Co–Co_bond_that_stretches_most_ang"], "rows": ["0.0 | 0.01 | 0.0 | 0.0 | 0.0 | 0.0 | 2.802", "1.0 | 2.81 | 0.9 | 0.4 | -0.3 | -0.3 | 2.83", "2.5 | 6.2 | 5.5 | 1.1 | -0.7 | -0.7 | 2.872", "5.0 | 10.7 | 19.8 | 2.0 | -1.4 | -1.4 | 2.942", "7.5 | 14.1 | 40.3 | 2.9 | -2.2 | -2.2 | 3.012", "10.0 | 16.9 | 65.5 | 3.7 | -2.9 | -2.9 | 3.082", "12.5 | 19.3 | 94.6 | 4.6 | -3.6 | -3.6 | 3.152", "15.0 | 21.0 | 126.5 | 5.3 | -4.3 | -4.3 | 3.222", "17.5 | 21.8 | 159.7 | 5.9 | -5.1 | -5.1 | 3.292", "20.0 | 22.4 | 193.4 | 6.5 | -5.8 | -5.8 | 3.362", "22.5 | 23.4 | 228.0 | 7.0 | -6.5 | -6.5 | 3.432", "25.0 | 24.8 | 263.8 | 7.8 | -7.1 | -7.1 | 3.502", "27.5 | 26.5 | 301.5 | 8.5 | -7.7 | -7.7 | 3.572", "30.0 | 28.5 | 341.3 | 9.3 | -8.3 | -8.3 | 3.642", "32.5 | 31.0 | 383.9 | 10.3 | -8.7 | -8.7 | 3.712", "35.0 | 33.9 | 430.0 | 11.5 | -9.1 | -9.1 | 3.783", "37.5 | 36.8 | 479.7 | 12.7 | -9.5 | -9.5 | 3.853", "40.0 | 39.5 | 533.1 | 13.9 | -9.8 | -9.8 | 3.923", "42.5 | 42.1 | 589.8 | 15.3 | -10.0 | -10.0 | 3.993", "45.0 | 44.5 | 649.6 | 16.6 | -10.3 | -10.3 | 4.063", "47.5 | 46.5 | 712.1 | 18.1 | -10.5 | -10.5 | 4.133", "50.0 | 48.3 | 777.0 | 19.4 | -10.8 | -10.8 | 4.203", "52.5 | 49.9 | 843.7 | 20.9 | -11.0 | -11.0 | 4.273", "55.0 | 51.0 | 912.1 | 22.2 | -11.2 | -11.2 | 4.343", "57.5 | 51.8 | 981.4 | 23.8 | -11.3 | -11.3 | 4.413", "60.0 | 52.4 | 1051.5 | 25.2 | -11.5 | -11.5 | 4.483", "62.5 | 52.7 | 1121.9 | 26.9 | -11.6 | -11.6 | 4.553", "65.0 | 52.7 | 1192.3 | 28.3 | -11.8 | -11.8 | 4.623", "67.5 | 52.4 | 1262.2 | 29.8 | -12.0 | -12.0 | 4.693", "70.0 | 51.9 | 1331.3 | 31.4 | -12.1 | -12.1 | 4.763"]}, "tests_of_stability_r2SCAN": {"columns": ["strain_percent", "lowest_phonon", "stiffness_of_the_softest_long_wave_GPa"], "rows": ["22.5 | 1.73 THz at q = (0.5, 0, 0.5) | 30.5", "27.5 | 0.51i THz at q = (0.5, 0, 0.5) | 41.0", "30.0 | 1.44i THz at q = (0.5, 0, 0.5) | 34.7", "35.0 | 2.36i THz at q = (0.5, 0, 0.5) | 14.2", "55.0 | 5.35i THz at q = (0, 0.5, 0.5) | -46.7"]}, "path_PBEsol_strain_percent_and_stress_GPa": "0.0 0.01; 1.0 2.17; 2.5 4.85; 5.0 8.3; 7.5 11.3; 10.0 14.0; 12.5 15.5; 15.0 16.3; 17.5 17.4; 20.0 18.8; 22.5 20.5; 25.0 22.4; 27.5 24.5; 30.0 26.9; 32.5 29.7; 35.0 32.6; 37.5 35.5; 40.0 38.3; 42.5 40.8; 45.0 43.1; 47.5 45.0; 50.0 46.7; 52.5 48.0; 55.0 49.1; 57.5 49.8; 60.0 50.2; 62.5 50.3; 65.0 50.2; 67.5 49.8; 70.0 49.1", "path_RPBE_strain_percent_and_stress_GPa": "0.0 0.02; 1.0 1.89; 2.5 4.24; 5.0 7.38; 7.5 10.0; 10.0 12.4; 12.5 13.9; 15.0 14.7; 17.5 15.6; 20.0 16.8; 22.5 18.2; 25.0 19.9; 27.5 21.8; 30.0 23.9; 32.5 26.3; 35.0 28.9; 37.5 31.5; 40.0 33.9; 42.5 36.1; 45.0 38.1; 47.5 39.7; 50.0 41.2; 52.5 42.2; 55.0 43.1; 57.5 43.7; 60.0 44.0; 62.5 44.0; 65.0 43.8; 67.5 43.4; 70.0 42.7", "at_the_highest_stress_r2SCAN": {"space_group": "P4/mmm (123)", "stresses_xx_yy_zz_yz_xz_xy_GPa_tension_positive": [0.01, 0.01, 52.7, 0.0, 0.0, 0.0], "bonds_in_the_cell_with_their_lengths_unstrained_and_here_ang": ["1 Co–Co: 2.80 to 4.62", "1 Al–Al: 2.80 to 4.62", "8 Co–Al: 2.43 to 2.90", "2 Co–Co: 2.80 to 2.47", "2 Al–Al: 2.80 to 2.47"], "structure": {"cell_ang": [[0.0, 0.0, 4.623], [2.471, 0.0, 0.0], [0.0, 2.471, 0.0]], "atoms_ang": ["Co 0.000 0.000 0.000", "Al 1.236 1.236 2.312"]}}, "notes_on_the_results": {"doubts": ["At the highest stress, r²SCAN has a state with moments of up to 1.87 μB that is 280.1 meV an atom lower. On the same structure its stress is about 39.2 GPa, against 52.7 without spin.", "That order isn't included."]}, "run_times": ["r²SCAN relaxation of the crystal, in VASP, 2 runs (2 atoms): 56 to 185 s each on 16 vCPUs (AMD EPYC, Intel Xeon).", "r²SCAN relaxations along the path, in VASP, 2 runs (2 atoms): 466 to 1,484 s each on 16 vCPUs (AMD EPYC, Intel Xeon).", "r²SCAN single point at the peak, and a trial of moments, in VASP (2 atoms): 398 s on 16 vCPUs (AMD EPYC).", "r²SCAN phonons and stiffness of the unstrained crystal, in VASP (32 atoms): 1,684 s on 32 vCPUs (AMD EPYC).", "r²SCAN phonons and stiffness of the strained crystal, in VASP, 5 runs (32 atoms): 3,719 to 6,125 s each on 32 vCPUs (AMD EPYC, Intel Xeon).", "PBEsol relaxation of the crystal, in VASP (2 atoms): 29 s on 16 vCPUs (AMD EPYC).", "PBEsol relaxations along the path, in VASP (2 atoms): 441 s on 16 vCPUs (Intel Xeon).", "RPBE relaxation of the crystal, in VASP (2 atoms): 25 s on 16 vCPUs (AMD EPYC).", "RPBE relaxations along the path, in VASP (2 atoms): 647 s on 16 vCPUs (AMD EPYC)."]}